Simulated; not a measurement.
{"formula": "KNa5Be8O11", "space_group": "P-1", "property": "Bader charges", "method": {"name": "r²SCAN, with Bader's analysis of the density", "program": "our DFT code", "known_error": "In our tests on over 100 crystals, our DFT code's and VASP's mean charges of an element differed by 0.01 e in the median, and by about 0.3 e at most, in perchlorates, where our DFT code's match a calculation with all the electrons."}, "notes": ["A Bader charge is not an oxidation state: in a salt it's usually smaller, and in an alloy it also counts how the atoms share the space.", "Our own script averages the atoms' charges, and gives any maximum of the density on a bond between two like atoms of a non-metal or metalloid to those atoms.", "The remaining notes are on the crystal's structure and ground state.", "The gap in r²SCAN is typically 20 to 30% too narrow, by our tests."], "structure": {"cell": {"a": 6.398, "b": 9.42, "c": 10.409, "alpha": 64.45, "beta": 88.8, "gamma": 70.26}, "sites": [["K", "2i", 0.2564, 0.2302, 0.0617], ["Na", "2i", 0.2324, 0.7348, 0.5388], ["Na", "2i", 0.249, 0.9458, 0.9753], ["Na", "2i", 0.2545, 0.4451, 0.4829], ["Na", "2i", 0.3732, 0.1393, 0.3698], ["Na", "2i", 0.4073, 0.6382, 0.8586], ["Be", "2i", 0.0022, 0.593, 0.7537], ["Be", "2i", 0.0509, 0.9124, 0.7321], ["Be", "2i", 0.1182, 0.7838, 0.2684], ["Be", "2i", 0.1609, 0.2846, 0.7621], ["Be", "2i", 0.229, 0.6112, 0.1418], ["Be", "2i", 0.2827, 0.1099, 0.6494], ["Be", "2i", 0.4085, 0.8434, 0.2962], ["Be", "2i", 0.455, 0.3454, 0.7865], ["O", "2i", 0.0214, 0.7655, 0.1328], ["O", "2i", 0.0264, 0.7598, 0.7249], ["O", "2i", 0.0626, 0.2656, 0.6253], ["O", "2i", 0.1433, 0.9609, 0.2362], ["O", "2i", 0.1904, 0.4625, 0.7226], ["O", "2i", 0.2166, 0.4341, 0.2], ["O", "2i", 0.2833, 0.9286, 0.7229], ["O", "2i", 0.3782, 0.6572, 0.3345], ["O", "2i", 0.4216, 0.1551, 0.8248], ["O", "2i", 0.4398, 0.6442, 0.0818], ["O", "2i", 0.4832, 0.1482, 0.5724]], "relaxed_in": "r²SCAN", "starting_structure": "a guess, made by putting other elements into another crystal's structure, and relaxing or resizing it with learned potentials"}, "values": {"mean_charges_e": {"K": 0.83, "Na": 0.88, "Be": 1.74, "O": -1.74}, "mean_basin_volumes_Å3": {"K": 18.2, "Na": 8.6, "Be": 1.5, "O": 17.3}}, "ground_state": {"method": "r²SCAN", "program": "our DFT code", "energy_above_hull_meV_per_atom": 0, "magnetic_order": "none"}, "run_times": {"this_property": ["Our DFT code, r²SCAN single point with Bader charges (50 atoms, 72 k-points): 32 s on 16 vCPUs (Intel Xeon)."]}}